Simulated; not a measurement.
{"formula": "La2Ni15Au2", "space_group": "R-3m", "property": "magnetic ground state among collinear orders", "method": {"name": "r²SCAN", "program": "dft", "known_error": "On metals of V to Ni other than oxides and halides in our tests, it told rightly whether a magnet has a net moment or is an antiferromagnet in 82 of 96, made strong magnets' net moments 14% too large on average, and gave moments to 13 of 22 that have no magnetic order. Its competing phases and elements may have used any of our builds. Put on one zero, their energies agreed within 0.13 meV per atom in nine of ten, but about one magnetic run in fifty ended in another state."}, "notes": ["The moments are spins alone, and a site's is that within a sphere whose radius is about 0.4 of its atom's shortest bond.", "A label such as Ni1 counts that element's sites, in the structure's order.", "The values with spin–orbit coupling rest on a further run, with no atom moved and the spins started along c. All the others leave it out.", "Moments that are too large can reverse the polarisation's sign, as they do in iron.", "In our tests r²SCAN made most magnetic metals' net moments too large, a few by over half. A weak moment can be several times too large, and even a large one may not be real."], "caution": "Some of these results are doubtful; see the notes after them.", "values": {"magnetic_order": "ferromagnetic", "kind_of_order_is_decided_in_this_method": true, "net_moment_μB_per_formula_unit": 7.0, "magnetisation_T": 0.32, "site_moments_μB": {"La": -0.1, "Ni1": 0.54, "Ni2": 0.59, "Ni3": 0.53}, "spin_polarisation_at_fermi_level_percent": -69, "with_spin_orbit": {"sizes_of_spin_moments_μB": {"Ni": 0.55}, "net_spin_moment_μB_per_formula_unit": 6.86}, "without_it_on_the_same_k_points": {"sizes_of_spin_moments_μB": {"Ni": 0.55}, "net_spin_moment_μB_per_formula_unit": 6.94}, "list_of_orders": [{"order": "parallel spins", "energy_meV_per_magnetic_atom": 0}, {"order": "spins opposed in half of the Ni1–Ni2 pairs at 2.41 Å and all of the Ni2–Ni2 pairs at 2.50 Å (0.4 μB on Ni)", "energy_meV_per_magnetic_atom": 26}, {"order": "spins opposed in half of the Ni1–Ni2 pairs at 2.41 Å and none of the Ni2–Ni2 pairs at 2.50 Å (0.4 μB on Ni)", "energy_meV_per_magnetic_atom": 28}]}, "structure": {"cell": {"a": 8.499, "c": 12.263}, "sites": [["La", "6c", 0, 0, 0.3488], ["Ni", "9d", 0.5, 0, 0.5], ["Ni", "18f", 0.2944, 0, 0], ["Ni", "18h", 0.168, 0.832, 0.1778], ["Au", "6c", 0, 0, 0.1075]], "relaxed_in": "r²SCAN", "starting_structure": "a guess, made by putting other elements into a known structure and scaling its cell"}, "ground_state": {"method": "r²SCAN", "program": "dft", "energy_above_hull_meV_per_atom": 103}, "notes_on_the_results": {"notes": ["By their coarse meshes of k-points, the list's energies can be several meV off.", "The polarisation is averaged over about 0.1 eV, and is negative since it favours the minority spin.", "This is the lowest state found from 12 collinear starts. The list's distances and energies, per Ni, are from rougher runs with fewer k-points, on the structure relaxed from parallel spins. With the two compared states relaxed and with the full k-points, the best other state lies 25 meV per Ni higher. The list leaves out further states, from +29 up."]}}